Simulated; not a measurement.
{"formula": "TlSeO3", "space_group": "P2_1/c", "property": "effective masses", "method": {"name": "r²SCAN without spin–orbit coupling or phonons, as the bare bands' conductivity masses, averaged over each edge's carriers at 300 K", "program": "The DFT code and BoltzTraP2 26.3.1", "known_error": "In our tests against HSE06 with spin–orbit coupling, r²SCAN's mean masses were 8% off for the electrons of 12 semiconductors and 13% off for the holes of nine, which were mostly too light."}, "notes": ["A carrier's mass is the harmonic mean over directions.", "The distance to the next band is the least at one k-point, among the states within 0.1 eV of the edge.", "Spin–orbit coupling on its heavy atoms can change the masses markedly.", "Coordinates of k are in the reciprocal axes of the conventional cell.", "The remaining notes are on the crystal's structure and ground state.", "The gap in r²SCAN is typically 20 to 30% too narrow, by our tests."], "caution": "The crystal's structure or ground state is in some doubt; see the notes after the results.", "values": {"electron_mass_mₑ": 1.1, "electron_masses_by_direction_mₑ": {"at 5° from a": 0.78, "along b": 1.1, "at 5° from the normal to the ab plane": 2.0}, "electron_density_of_states_mass_mₑ": 1.8, "effective_density_of_conduction_states_at_300_K_per_cm3": 6e+19, "conduction_bottom_at": "zone-boundary point k = (0, 0.5, 0.5)", "distance_to_the_next_conduction_band_eV": 0.0, "hole_mass_mₑ": 1.7, "hole_masses_by_direction_mₑ": {"normal to the ab plane": 1.1, "along a": 1.7, "along b": 4.4}, "hole_density_of_states_mass_mₑ": 2.0, "effective_density_of_valence_states_at_300_K_per_cm3": 7.4e+19, "valence_top_at": "Γ", "distance_to_the_next_valence_band_eV": 0.36}, "structure": {"cell": {"a": 5.595, "b": 6.756, "c": 10.351, "beta": 122.63}, "sites": [["Tl", "2a", 0, 0, 0], ["Tl", "2d", 0.5, 0, 0.5], ["Se", "4e", 0.2339, 0.0411, 0.7415], ["O", "4e", 0.0804, 0.6427, 0.905], ["O", "4e", 0.3129, 0.1939, 0.8896], ["O", "4e", 0.4662, 0.1258, 0.695]], "relaxed_in": "r²SCAN", "starting_structure": "a guess, made by putting other elements into another crystal's structure, and relaxing or resizing it with learned potentials"}, "ground_state": {"method": "r²SCAN", "program": "dft", "energy_above_hull_meV_per_atom": 0, "magnetic_order": "none"}, "notes_on_the_results": {"notes": ["Two bands meet at the conduction bottom, to within 5 meV.", "The remaining notes are on the crystal's structure and ground state.", "Learned potentials relaxed some other structures of this formula and put them higher, and DFT didn't calculate them, so one may still be lower."]}, "run_times": {"this_property": ["r²SCAN single point with band energies, 5 runs (20 atoms, 36 k-points): from 12 s (bands at 54 k-points) to 30 s (bands at 254 k-points) on 16 vCPUs (Intel Xeon), summing to 1.9 min.", "r²SCAN single point with band energies (20 atoms, 36 k-points, bands at 12 k-points): 16 s on 4 vCPUs (Intel Xeon).", "BoltzTraP2, band interpolation and Boltzmann transport (20 atoms, 4 bands, 566 irreducible k-points): 15 s on 4 vCPUs (AMD EPYC).", "Together these used 33 vCPU-minutes."]}}